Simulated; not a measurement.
{"material": "amorphous Ge₃₀Si₈Te₄₆.₅Se₁₅.₅", "family": "chalcogenide glasses", "design": {"Ge": 30, "As": 0, "Sb": 0, "Si": 8, "Ga": 0, "chalcogens": {"Te": 75, "Se": 25}}, "nominal_atomic_percent": {"Ge": 30, "Si": 8, "Te": 46.5, "Se": 15.5}, "method": "One small cell of this glass, which a learned potential quenched from the melt. r²SCAN-D3 in the DFT code relaxed the atoms without spin, in a cell whose volume the potential had set, and HSE06 was run on the result. A gap lies between a cell's highest filled and lowest empty levels at Γ. The gap without tail states leaves about four orbitals per hundred atoms out of each band. The formation energy is from the elements' crystals, with no correction. The quench is many orders of magnitude faster than any real melt's, and the glass has no hydrogen or pores, so a deposited film may be denser or lighter. This composition may crystallise or unmix when it is really melted. In tests r²SCAN-D3 lowered the potential's resting cells by 20 to 75 meV/atom, so the potential's structures are approximate.", "check_against_measurements": "None of these values has been checked against measurements.", "atoms_in_the_cell": {"Ge": 24, "Se": 12, "Si": 6, "Te": 37}, "shows_crystalline_order": false, "formation_energy_ev_per_atom": -0.021, "r2scan_gap_ev": 0.268, "r2scan_gap_without_tail_states_ev": 0.989, "hse06_gap_ev": 0.472, "hse06_gap_without_tail_states_ev": 1.321, "relaxation": {"converged": true, "steps": 14, "energy_change_ev": -1.831, "largest_force_left_ev_per_angstrom": 0.053}, "structure_from_the_learned_potential": {"cubic_cell_side_angstrom": 13.782, "positions_angstrom": {"Ge": [[2.163, 10.295, 10.896], [4.992, 3.151, 8.774], [0.677, 6.955, 10.439], [8.869, 12.818, 12.808], [9.128, 8.773, 4.88], [12.235, 0.757, 13.001], [5.514, 8.574, 3.56], [12.595, 3.211, 2.447], [4.875, 2.694, 0.746], [5.769, 1.979, 6.483], [2.119, 7.108, 4.171], [7.125, 9.317, 0.019], [8.459, 3.317, 10.038], [2.03, 3.484, 6.07], [13.468, 10.438, 10.582], [3.43, 0.315, 4.168], [13.484, 10.334, 5.405], [12.0, 2.895, 9.077], [6.999, 0.394, 2.285], [1.15, 4.007, 12.34], [9.236, 2.931, 0.936], [1.697, 13.781, 6.154], [6.636, 6.484, 11.135], [13.567, 3.002, 4.979]], "Se": [[11.052, 9.102, 3.489], [10.717, 1.376, 2.709], [9.554, 7.962, 7.077], [13.236, 8.001, 6.216], [7.487, 4.587, 12.582], [12.463, 10.735, 12.739], [9.323, 11.059, 9.191], [0.688, 0.052, 12.427], [6.332, 9.323, 8.581], [8.154, 10.846, 5.518], [7.827, 1.054, 13.724], [8.685, 7.976, 11.241]], "Si": [[12.156, 7.283, 4.345], [5.604, 3.285, 12.272], [8.327, 9.815, 7.55], [0.458, 11.881, 13.596], [11.567, 13.511, 1.331], [7.74, 9.847, 10.333]], "Te": [[2.545, 5.988, 6.564], [4.056, 6.735, 2.441], [12.193, 3.356, 13.296], [12.98, 0.553, 5.643], [0.604, 4.486, 9.536], [2.541, 10.471, 13.486], [5.379, 13.262, 5.822], [10.654, 4.887, 10.195], [4.292, 9.514, 5.703], [5.871, 10.636, 2.073], [10.526, 5.338, 4.607], [6.88, 3.212, 2.497], [1.47, 11.406, 7.479], [5.932, 1.401, 10.601], [6.982, 5.076, 8.589], [1.039, 1.67, 2.088], [10.604, 0.085, 11.086], [13.605, 12.263, 2.252], [0.701, 6.58, 12.965], [2.071, 9.835, 3.98], [8.23, 2.603, 5.759], [0.038, 6.286, 2.74], [2.547, 3.906, 1.31], [2.884, 8.098, 9.69], [12.338, 8.242, 9.785], [12.194, 4.474, 6.749], [9.789, 11.734, 1.225], [6.629, 11.454, 11.974], [7.627, 7.053, 3.711], [3.413, 12.185, 9.708], [4.143, 2.978, 4.556], [5.06, 7.888, 12.854], [9.289, 1.481, 8.028], [12.945, 12.318, 8.876], [2.241, 1.739, 8.084], [4.468, 0.17, 1.287], [3.867, 4.67, 11.084]]}}, "structure_relaxed_by_dft": {"cubic_cell_side_angstrom": 13.782, "positions_angstrom": {"Ge": [[2.145, 10.309, 11.003], [4.662, 3.131, 8.898], [0.504, 6.926, 10.262], [8.972, 12.878, 12.885], [9.094, 8.627, 4.837], [12.356, 0.593, 13.069], [5.531, 8.721, 3.42], [12.862, 3.301, 2.595], [4.83, 2.752, 0.602], [5.528, 2.202, 6.625], [2.252, 7.006, 4.053], [7.217, 9.351, 0.035], [8.229, 3.645, 9.784], [2.007, 3.313, 6.162], [13.445, 10.461, 10.735], [3.845, 13.286, 4.868], [13.46, 10.217, 5.486], [11.495, 2.813, 8.72], [7.006, 0.612, 2.076], [1.267, 3.85, 12.305], [9.802, 2.912, 1.004], [1.835, 13.589, 6.418], [6.698, 6.681, 11.052], [13.617, 2.949, 5.055]], "Se": [[11.037, 8.968, 3.468], [10.951, 1.38, 2.761], [9.407, 7.828, 7.053], [13.167, 7.894, 6.337], [7.48, 4.624, 12.209], [12.437, 10.642, 12.883], [9.419, 11.05, 9.077], [0.784, 13.694, 12.501], [6.316, 9.497, 8.651], [8.131, 10.749, 5.452], [8.167, 1.264, 13.617], [8.751, 8.025, 11.091]], "Si": [[12.168, 7.205, 4.417], [5.482, 3.38, 12.14], [8.316, 9.775, 7.503], [0.482, 11.749, 13.698], [11.646, 13.431, 1.424], [7.832, 9.955, 10.292]], "Te": [[3.09, 5.769, 6.265], [4.039, 6.955, 2.152], [12.019, 3.117, 13.141], [13.142, 0.476, 5.811], [0.489, 4.534, 9.255], [2.473, 10.252, 13.623], [5.685, 13.435, 6.851], [10.484, 4.966, 9.933], [4.392, 9.577, 5.653], [5.932, 10.78, 1.963], [10.544, 5.261, 4.573], [6.618, 3.364, 2.347], [1.263, 11.246, 7.585], [5.748, 1.411, 10.604], [6.55, 5.552, 8.615], [1.248, 1.638, 2.12], [10.733, 13.701, 11.095], [13.711, 12.297, 2.357], [0.569, 6.405, 12.785], [2.046, 9.692, 4.115], [7.783, 3.445, 6.099], [0.103, 6.416, 2.724], [2.474, 3.959, 1.131], [2.68, 8.202, 9.573], [12.22, 8.405, 9.775], [12.395, 4.564, 6.824], [9.751, 11.773, 1.321], [6.759, 11.539, 12.036], [7.462, 7.022, 3.637], [3.455, 12.279, 10.146], [3.85, 2.256, 4.557], [5.135, 7.869, 12.786], [9.435, 1.614, 7.313], [12.899, 12.431, 9.104], [2.179, 1.689, 8.347], [4.57, 0.219, 0.86], [3.656, 4.746, 11.039]]}}, "run_times": ["a learned potential's quench at 0.5 K/ps in LAMMPS, 4 melts to a run, 4 runs (400 atoms): 4,758 to 5,033 s each on 4 vCPUs (AMD EPYC, Intel Xeon).", "a learned potential's quench of 6 small cells in LAMMPS (79 atoms): 233 s on 4 vCPUs (Intel Xeon).", "r²SCAN-D3 relaxation, 6 runs (79 to 82 atoms): 111 to 689 s each on 16 vCPUs (AMD EPYC, Intel Xeon).", "r²SCAN-D3 single point, 6 runs (79 to 82 atoms): 10 to 24 s each on 16 vCPUs (AMD EPYC, Intel Xeon).", "HSE06 single point, 6 runs (79 to 82 atoms): 31 to 88 s each on 16 vCPUs (AMD EPYC, Intel Xeon)."]}